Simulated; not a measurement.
{"material": "Cmc2₁ BaZnF₄(010) on Pm-3m SrZrO₃(110)", "family": "junctions of semiconductors and insulators", "design": {"substrate": "SrZrO3 Pm-3m", "film": "BaZnF4", "fit": 1}, "method": "One abrupt interface between two stoichiometric slabs in vacuum, at 0 K, with the film strained to the substrate. Indices are on the axes of each space group's standard setting. Each crystal was relaxed beforehand in r²SCAN+rVV10 in VASP. The learned potential PET-MAD ranked its faces and endings, and with D3 chose the arrangement, and but for magnetic metals and some other magnets set the film's thinning and inner displacements and each slab's far face, which DFT holds as they are. r²SCAN+rVV10 in our DFT code (PAW, 480 eV, dipole correction) relaxed up to 6 Å on each side of the interface, and the same atoms of each slab alone, for up to three pairs of endings. The values are those of the pair with the highest work of separation less the cost of its two cuts, which is the potential's less what the bare slabs gain in DFT. Band edges are those of the unstrained bulk crystals in HSE06, plus any spin–orbit shift from r²SCAN in VASP, lined up by the atoms' potentials in each slab's middle, and followed to the interface along any field there.", "check_against_measurements": {"summary": "The valence offsets were compared with published measurements on 103 pairs, whatever face was measured, and the conduction offsets on 40, many of them derived from measured gaps. They were 0.91 and 0.93 eV off (root mean square). Half of the valence offsets were within 0.38 eV, but 19 missed by over 1 eV, and the worst by 3.9 eV. Sorted afterwards, those with a face that is said to be made neutral by a partly filled plane, or with a warning of a field, did no better than predicting no change, and those with a gap of over 6 eV were about 1.2 eV off. The work and the dipole are unchecked. About a fifth of the library was added after this comparison: most of its magnets, ordered alloys and semimetals, every crystal of over 24 atoms, and those with Pr, Nd or a noble gas.", "properties": {"valence offset": {"bar": "missed, with a mean error in a change of 0.92 eV, against a bar of 0.35 and 1.76 for predicting no change", "least_change_taken_as_resolved": "0.95 eV"}, "conduction offset": {"bar": "missed, with a mean error in a change of 0.70 eV, against a bar of 0.35 and 1.42 for predicting no change", "least_change_taken_as_resolved": "0.95 eV"}}}, "known_limit": "Our DFT code often warns that a k-mesh, which is shifted off Γ, lacks the crystal's symmetry. For 107 bulk crystals with that warning, the HSE06 gaps were within 0.1 eV of VASP's. Its effect on the slabs is untested.", "warnings": ["Nothing tests how far the two crystals would react in time, or whether this interface could be grown. Other faces, endings or oxygen contents can give very different values."], "caution": "Some of these results are doubtful; see the notes after them.", "substrate": {"formula": "SrZrO3", "space_group": "Pm-3m", "lattice_lengths_A": [4.14, 4.14, 4.14], "face": "(110)", "cells_in_the_ending": 1, "outer_planes_before_relaxing": "O, SrZrO at 1.5 Å, O₂ at 2.9 Å (the cut goes through a plane of O₂, and leaves it partly filled, with O)", "on_the_relaxed_bare_face": "each element's outermost atom lies at a depth of 0.0 Å for O, 0.9 Å for Sr and 0.9 Å for Zr", "hse06_gap_eV": 4.85, "r2scan_rvv10_gap_without_spin_orbit_coupling_eV": 3.9, "spin_orbit_coupling_included": true, "bare_ionisation_energy_eV": 7.04, "bare_electron_affinity_eV": 2.19}, "film": {"formula": "BaZnF4", "space_group": "Cmc2_1", "lattice_lengths_A": [4.213, 14.326, 5.765], "face": "(010)", "cells_in_the_ending": 1, "outer_planes_before_relaxing": "F, F at 0.4 Å, Ba at 0.8 Å, ZnF at 1.7 Å", "on_the_relaxed_bare_face": "each element's outermost atom lies at a depth of 0.0 Å for F, 0.9 Å for Ba and 1.4 Å for Zn", "note": "The lattice lengths are the unstrained crystal's, and the bare levels the strained film's.", "hse06_gap_eV": 7.17, "r2scan_rvv10_gap_without_spin_orbit_coupling_eV": 5.39, "spin_orbit_coupling_included": true, "bare_ionisation_energy_eV": 9.08, "bare_electron_affinity_eV": 1.91}, "fit": "1 cell of BaZnF₄(010) on 1 of SrZrO₃(110), with [100] along [001], in 24.2 Å² and 71 atoms; the film is strained by +1.6% and −1.7% in the plane and +0.4% along its normal", "values": {"valence_offset_eV": -3.32, "conduction_offset_eV": -1.0, "work_of_separation_J_per_m2": 0.93, "shortest_distance_across_A": 2.32, "interface_dipole_eV": -1.28, "alignment": "staggered (type II), with the lower conduction edge in BaZnF₄ and the higher valence edge in SrZrO₃"}, "standard_errors": {}, "definitions": {"valence_offset_eV": "The film's valence edge less the substrate's.", "conduction_offset_eV": "The film's conduction edge less the substrate's.", "work_of_separation_J_per_m2": "The energy to part the interface into two relaxed slabs, with the film still strained.", "shortest_distance_across_A": "The shortest distance between an atom of the substrate and one of the film.", "interface_dipole_eV": "How far joining raises the film's levels against the substrate's, from where a common vacuum level puts them."}, "search": ["the learned potential PET-MAD, with D3's dispersion, relaxed 32 placings, and has a work of separation of 1.07 J/m² for this one", "SrZrO₃ ends, before relaxing and in one cell of its face, in O, SrZrO at 1.5 Å, O₂ at 2.9 Å (the cut goes through a plane of O₂, and leaves it partly filled, with O)", "BaZnF₄ ends, before relaxing and in one cell of its face, in F, F at 0.4 Å, Ba at 0.8 Å, ZnF at 1.7 Å"], "other_endings": [], "bonding": "shortest distance across 2.32 Å (F–Zr, the film's atom first); contacts within 1.17 times their covalent radii and 0.7 Å of both atoms' shortest: F–Zr 4.1 per nm² at 2.32 Å, Ba–O 4.1 per nm² at 2.43 Å, F–Sr 4.1 per nm² at 2.61 Å", "structure": {"cell_A": [[4.14, 0.0, 0.0], [0.0, 5.855, 0.0], [0.0, 0.0, 53.76]], "symbols": "O Sr Zr O O O Sr Zr O O O Sr Zr O O O Sr Zr O O O Sr Zr O O O Sr Zr O O O Sr Zr O O F F Ba Zn F F F F Zn Ba F F F F Ba Zn F F F F Zn Ba F F F F Ba Zn F F F F Zn Ba F F", "substrate_atoms": 35, "positions_from_the_learned_potential_A": [[2.07, 4.83, 6.54], [0.0, 0.12, 7.4], [2.07, 3.13, 7.45], [0.0, 2.68, 7.25], [2.07, 1.16, 8.61], [2.07, 4.01, 9.21], [4.14, 3.08, 10.5], [2.07, 0.03, 10.29], [0.0, 5.76, 10.33], [2.07, 4.39, 11.81], [2.07, 1.46, 11.81], [0.0, 0.0, 13.27], [2.07, 2.93, 13.27], [0.0, 2.93, 13.27], [2.07, 1.46, 14.73], [2.07, 4.39, 14.73], [0.0, 2.93, 16.2], [2.07, 0.0, 16.2], [0.0, 0.0, 16.2], [2.07, 4.39, 17.66], [2.07, 1.46, 17.66], [0.0, 0.0, 19.13], [2.07, 2.93, 19.13], [0.0, 2.93, 19.13], [2.07, 1.46, 20.59], [2.07, 4.39, 20.59], [4.1, 3.05, 21.99], [2.06, 0.01, 22.1], [4.13, 5.81, 22.03], [2.02, 4.04, 23.18], [2.09, 1.15, 23.8], [0.06, 0.15, 24.99], [2.05, 3.07, 24.92], [4.12, 2.76, 24.85], [2.19, 4.79, 25.88], [0.56, 5.41, 47.22], [0.56, 2.42, 46.78], [2.63, 0.95, 46.28], [0.56, 4.08, 45.78], [2.64, 4.14, 45.52], [0.57, 0.07, 44.69], [0.57, 3.09, 44.02], [2.64, 1.3, 43.33], [0.57, 1.24, 43.11], [2.64, 3.96, 42.3], [0.57, 5.54, 41.93], [0.57, 2.42, 41.51], [2.64, 5.35, 40.07], [2.64, 2.61, 39.66], [0.57, 1.03, 39.29], [2.64, 4.16, 38.47], [0.57, 4.22, 38.29], [2.64, 0.19, 37.61], [2.64, 3.12, 36.79], [0.57, 1.3, 36.11], [2.64, 1.24, 35.93], [0.57, 3.96, 35.1], [2.64, 5.54, 34.74], [2.64, 2.42, 34.32], [0.57, 5.35, 32.88], [0.57, 2.61, 32.47], [2.64, 1.01, 32.16], [0.54, 4.16, 31.33], [2.62, 4.19, 31.18], [0.62, 0.07, 30.27], [0.47, 3.28, 29.48], [2.68, 1.44, 29.34], [0.74, 1.51, 28.75], [2.48, 4.55, 28.32], [0.3, 0.1, 27.54], [1.74, 2.29, 27.05]], "relaxed_positions_A": [[2.07, 4.83, 6.54], [0.0, 0.12, 7.4], [2.07, 3.13, 7.45], [0.0, 2.68, 7.25], [2.07, 1.16, 8.61], [2.07, 4.01, 9.21], [4.14, 3.08, 10.5], [2.07, 0.03, 10.29], [0.0, 5.76, 10.33], [2.07, 4.39, 11.81], [2.07, 1.46, 11.81], [0.0, 0.0, 13.27], [2.07, 2.93, 13.27], [0.0, 2.93, 13.27], [2.07, 1.46, 14.73], [2.07, 4.39, 14.73], [0.0, 2.93, 16.2], [2.07, 0.0, 16.2], [0.0, 0.0, 16.2], [2.07, 4.39, 17.66], [2.07, 1.46, 17.66], [0.0, 0.0, 19.13], [2.07, 2.93, 19.13], [0.0, 2.93, 19.13], [2.07, 1.46, 20.59], [2.07, 4.39, 20.59], [4.11, 3.05, 21.96], [2.07, 0.01, 22.08], [4.14, 5.81, 22.06], [2.02, 4.03, 23.19], [2.09, 1.14, 23.8], [0.06, 0.12, 24.95], [2.05, 3.04, 24.91], [4.12, 2.73, 24.89], [2.19, 4.77, 25.88], [0.57, 5.42, 47.21], [0.57, 2.43, 46.78], [2.64, 0.96, 46.27], [0.57, 4.09, 45.78], [2.64, 4.15, 45.51], [0.57, 0.08, 44.68], [0.57, 3.1, 44.01], [2.64, 1.31, 43.32], [0.57, 1.25, 43.1], [2.64, 3.97, 42.29], [0.57, 5.55, 41.92], [0.57, 2.43, 41.51], [2.64, 5.36, 40.07], [2.64, 2.62, 39.65], [0.57, 1.04, 39.28], [2.64, 4.17, 38.46], [0.57, 4.23, 38.28], [2.64, 0.2, 37.6], [2.64, 3.13, 36.78], [0.57, 1.31, 36.11], [2.64, 1.25, 35.92], [0.57, 3.97, 35.1], [2.64, 5.55, 34.73], [2.64, 2.43, 34.31], [0.57, 5.36, 32.87], [0.57, 2.62, 32.46], [2.65, 1.03, 32.09], [0.55, 4.17, 31.31], [2.63, 4.2, 31.21], [0.63, 0.1, 30.29], [0.48, 3.27, 29.5], [2.69, 1.43, 29.35], [0.75, 1.51, 28.71], [2.49, 4.54, 28.28], [0.31, 0.08, 27.54], [1.73, 2.28, 27.07]], "largest_force_eV_per_A": 0.032}, "notes_on_the_results": {"warnings": ["SrZrO₃'s bare levels, and so the dipole, are those of its partly filled plane, and may be far from a real surface's. So may the line-up, where the crystals hardly bond."]}, "run_times": ["structure search with the learned potential PET-MAD and D3 (71 atoms): 298 s on 16 vCPUs (AMD EPYC).", "r²SCAN+rVV10 potentials and edges of a bulk crystal in our DFT code, 2 runs (5 to 12 atoms): 4 to 6 s each on 16 vCPUs (AMD EPYC).", "HSE06 band edges of a bulk crystal in our DFT code, 2 runs (5 to 12 atoms): 7 to 31 s each on 16 vCPUs (AMD EPYC, Intel Xeon).", "r²SCAN+rVV10 relaxation of a slab in our DFT code, 3 runs (35 to 71 atoms): 23 to 192 s each on 16 vCPUs (Intel Xeon).", "r²SCAN+rVV10 single point of a slab in our DFT code, 3 runs (35 to 71 atoms): 28 to 88 s each on 16 vCPUs (Intel Xeon)."]}